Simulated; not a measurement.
{"series": "Local modes of C_i–C_i in 4H-SiC, by charge", "what_changes": "the charge", "about": "These values are gathered from the members' own records, and the series may have further members that aren't given here. A pair of members is compared in the methods that have both. The methods disagree on it if two put it in opposite orders, each by more than any stated margin, and it's otherwise too close to tell if one is within that margin. Signs are counted likewise. A percentage is null where the mean size is within the margin. Agreement between methods doesn't show that they're right.", "quantities": [{"quantity": "the harmonic wavenumber of the highest local vibrational mode of the defect's light atoms and their neighbours, in cm⁻¹", "methods_and_checks": ["Plane-wave PAW DFT in VASP, by finite displacements, in cells of 64 to 224 sites. Each method relaxes the defect itself, on one fixed lattice. A mode counts as local only outside the host's phonon bands, so a defect with none may still vibrate faster than one whose mode lies in a gap between them. Another method's value is for the mode that is highest in r²SCAN, though it may not be that method's own highest. It's r²SCAN's value times their ratio, which may be from a smaller cell or fewer k-points. A small v is a vacancy. For modes of heavier atoms, r²SCAN passed a check against 45 measured lines in semiconductors, with none in an oxide. It found no mode for one. Its harmonic values of the rest were 2.0% off on average and 9% at worst, and its changes between defects in one host were 8% off, with the right sign in 269 of the 270 that were over 3%. HSE06 was about 2% off, and PBEsol and RPBE 3 to 4% too low."], "members": [{"member": "0", "note": "In r²SCAN it lies 68% above the host's phonon bands. The light atom with the largest share is C (62%), which is nearest to C at 1.35 Å and C at 1.42 Å.", "r²SCAN": 1604.0, "HSE06": 1636.0, "PBEsol": 1583.0, "RPBE": 1577.0}, {"member": "+1", "note": "In r²SCAN it lies 76% above the host's phonon bands. The light atom with the largest share is C (64%), which is nearest to C at 1.33 Å and C at 1.39 Å.", "r²SCAN": 1681.0, "HSE06": 1713.0, "PBEsol": 1658.0, "RPBE": 1650.0}, {"member": "+2", "note": "In r²SCAN it lies 92% above the host's phonon bands. The light atom with the largest share is C (62%), which is nearest to C at 1.29 Å and C at 1.36 Å.", "r²SCAN": 1834.0, "HSE06": 1902.0, "PBEsol": 1800.0, "RPBE": 1788.0}], "agreement": {"margin": 10.0, "all methods": {"on_each_member's_sign": {"agree": 3, "disagree": 0}, "on_each_pair's_order": {"agree": 3, "disagree": 0}}, "HSE06 against r²SCAN": {"on_each_member's_sign": {"agree": 3, "disagree": 0}, "on_each_pair's_order": {"agree": 3, "disagree": 0}, "mean_difference": 44.0, "mean_absolute_difference_as_percent_of_the_mean_size": 2.6, "mean_absolute_difference_in_changes_between_members_as_percent_of_their_mean_size": 15.7}, "PBEsol against r²SCAN": {"on_each_member's_sign": {"agree": 3, "disagree": 0}, "on_each_pair's_order": {"agree": 3, "disagree": 0}, "mean_difference": -26.0, "mean_absolute_difference_as_percent_of_the_mean_size": 1.5, "mean_absolute_difference_in_changes_between_members_as_percent_of_their_mean_size": 5.7}, "RPBE against r²SCAN": {"on_each_member's_sign": {"agree": 3, "disagree": 0}, "on_each_pair's_order": {"agree": 3, "disagree": 0}, "mean_difference": -34.7, "mean_absolute_difference_as_percent_of_the_mean_size": 2.0, "mean_absolute_difference_in_changes_between_members_as_percent_of_their_mean_size": 8.3}}}]}